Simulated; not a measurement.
{"title": "Diffusion of Cl through W, as an interstitial", "series": ["Cl in elemental metals, between the sites", "Light impurities in W, between the sites"], "method": "Plane-wave PAW DFT in VASP 6.6.1, in a neutral periodic cell of the ideal crystal, of fixed size, with no spin–orbit coupling. The supercells have no spin, though PBEsol tested the guest's main structures for a moment. The learned potentials PET-OMat-S 1.0 and PET-MAD-S 1.6 proposed structures and shaped the optimiser's steps, and give none of the values. r²SCAN relaxed them with quicker settings: a coarse 2×2×2 k-mesh, a smearing of 0.2 eV, a cutoff of 400 eV, and softer PAW datasets, some with fewer semicore shells. Those also gave the guest's force constants, by central differences with the host held still. Its final energies are single points at 500 eV, with the recommended or harder datasets, on a 5×5×5 mesh in the coarse mesh's density (Harris's energy), extrapolated from a smearing of 0.1 eV to none. For those each structure was given any symmetry that it had within 0.1 Å, and stretched to those datasets' lattice, which was relaxed at 800 eV. r²SCAN+rVV10, PBEsol and RPBE gave single points at those structures on the coarse mesh, stretched to each one's own lattice (for r²SCAN+rVV10 only to first order, by the pressure), and take r²SCAN's correction for the mesh and its force constants. Each relaxed its own gases and elements.", "search": "Between them the potentials found 3 forms and tried 50 paths. r²SCAN's runs on those that could matter numbered 4 for single points, 1 for relaxations and 1 for searches for saddles. Each new saddle that converged was followed down to its ends. Twenty random cases were searched again, harder and from another seed but with the same potentials. They gave no path that was over 0.02 eV (1%) lower. The guest may push out a host atom that stays near, but the crystal has no other defect. In a real film, grain boundaries are often much faster than the lattice.", "definitions": "A migration barrier is the highest saddle of the lowest path found on which the guest can travel without end in those directions, over its lowest form. Directions are on the conventional cell's three axes. The diffusivity is a lone interstitial's, from harmonic transition-state theory for each hop found, summed over the crystal's network of them. It counts only the guest's own vibrations, and leaves out the host's, tunnelling, recrossing, expansion, melting and changes of phase. The theory fails where a barrier is under a few kT, and an error of 0.1 eV is 0.75 decades at 400 °C. The activation energy and D₀ are those of the tangent to ln D against 1/kT. The permeability is the interstitials' steady flux times a film's thickness, with 1 bar of each named gas on one side and no guest on the other. It assumes a dilute solution, surfaces in equilibrium with the gases, and that no compound of the guest forms, so under a reactive gas it's only a coefficient, to be scaled down to the guest's real activity. A relaxation volume is the defect's swelling of the crystal at a fixed shape: the rise in the cell's pressure times its volume, over the bulk modulus for an even scaling of the perfect crystal. A free crystal's can differ much where the crystal is anisotropic or its atoms shift under pressure, and a small one even in sign. The strain energy is roughly what the even swelling would release, and hasn't been taken off.", "known_errors": "We found no sound measurement for this sort of guest and host, so these values are unchecked. In tests, a still finer mesh moved barriers by up to 0.04 eV (3%) in eight cases, harder datasets at 600 eV by up to 0.01 eV (1%) in six, and a self-consistent density by as much in five. The fine mesh's own correction can be 0.2 eV (about 10%), so the path that the coarse one chose may not be quite the lowest. The cell's size wasn't tested. Relaxation volumes come from the coarse mesh, and were up to 12% off for five interstitials, and probably about 20% for copper's vacancy, though one doubtful test gave 50%. A hop that seemed to lie well under the highest had only one single point, which can miss its top.", "host": {"name": "W", "structure": "body-centred cubic", "space_group": "Im-3m (229)", "r²SCAN lattice constants, Å": [3.173, 3.173, 3.173], "r²SCAN bulk modulus, under a uniform stretch with no relaxation, GPa": 321, "supercell": "108 sites, about 13 Å or more from their images"}, "traps": "In r²SCAN, a vacancy binds this guest by 7.44 eV. With vacancies in equilibrium, r²SCAN has only about 10^-30 of the guests as interstitials at 400 °C. So a measured diffusivity would be that much lower, unless the guest moves faster with vacancies, which wasn't calculated. Such traps lower the effective diffusivity, but not the steady permeation by interstitials.", "values": {"migration barrier in all three dimensions, eV": {"static": {"r²SCAN": 0.18, "r²SCAN+rVV10": 0.18, "PBEsol": 0.17, "RPBE": 0.18}, "with zero-point energies": {"r²SCAN": 0.16, "r²SCAN+rVV10": 0.16, "PBEsol": 0.15, "RPBE": 0.16}}, "agreement": "r²SCAN, r²SCAN+rVV10, PBEsol and RPBE put the lowest static barrier from 0.17 to 0.18 eV, a spread of 6% of r²SCAN's value.", "diffusivity": {"log₁₀ D, with D in m²/s": {"100 °C": {"r²SCAN": -9.5, "r²SCAN+rVV10": -9.5, "PBEsol": -9.3, "RPBE": -9.4}, "400 °C": {"r²SCAN": -8.4, "r²SCAN+rVV10": -8.4, "PBEsol": -8.3, "RPBE": -8.4}, "800 °C": {"r²SCAN": -7.9, "r²SCAN+rVV10": -7.9, "PBEsol": -7.9, "RPBE": -7.9}}, "activation energy at 400 °C, eV": {"r²SCAN": 0.18, "r²SCAN+rVV10": 0.18, "PBEsol": 0.17, "RPBE": 0.18}, "log₁₀ D₀ at 400 °C, with D₀ in m²/s": {"r²SCAN": -7.1, "r²SCAN+rVV10": -7.1, "PBEsol": -7.1, "RPBE": -7.1}}, "log₁₀ of the permeability, in atoms m⁻¹ s⁻¹": {"under Cl₂": {"100 °C": {"r²SCAN": -99.1, "r²SCAN+rVV10": -97.9, "PBEsol": -90.7, "RPBE": -98.1}, "400 °C": {"r²SCAN": -47.3, "r²SCAN+rVV10": -46.6, "PBEsol": -42.6, "RPBE": -46.7}, "800 °C": {"r²SCAN": -23.2, "r²SCAN+rVV10": -22.8, "PBEsol": -20.3, "RPBE": -22.8}}, "under HCl and H₂": {"100 °C": {"r²SCAN": -112.4, "r²SCAN+rVV10": -111.1, "PBEsol": -103.5, "RPBE": -110.5}, "400 °C": {"r²SCAN": -54.8, "r²SCAN+rVV10": -54.1, "PBEsol": -49.9, "RPBE": -53.8}, "800 °C": {"r²SCAN": -28.1, "r²SCAN+rVV10": -27.6, "PBEsol": -25.0, "RPBE": -27.4}}}}, "the lowest form, in r²SCAN": {"form": "The guest lies 1.77 Å from the nearest site, which is one of W.", "guest's nearest atoms' distances, Å": {"W": [2.16, 2.16, 2.16, 2.16]}, "guest's Bader charge, e": -1.05, "guest's Bader volume, Å³": 12.3, "quanta of the guest's vibrations, meV": [42, 66, 66], "relaxation volume, Å³": 19.5, "strain energy of the fixed cell, eV": 0.22, "atoms around the guest (x y z from it, Å)": "W 0.00 -1.94 -0.93; W -1.94 0.00 0.93; W 0.00 1.94 -0.93; W 1.94 0.00 0.93; W 0.00 1.60 2.39; W 0.00 -1.60 2.39; W 1.60 0.00 -2.39; W -1.60 0.00 -2.39"}, "the highest saddle for travel in all three dimensions, in r²SCAN": {"on a hop in which": "the guest moves 1.12 Å", "form": "The guest lies 1.66 Å from the nearest site, which is one of W.", "guest's nearest atoms' distances, Å": {"W": [2.13, 2.13, 2.16, 2.4, 2.4]}, "guest's Bader charge, e": -1.05, "guest's Bader volume, Å³": 12.4, "quanta of the guest's vibrations across the path, meV": [62, 73], "relaxation volume, Å³": 19.4, "strain energy of the fixed cell, eV": 0.22, "atoms around the guest (x y z from it, Å)": "W -1.99 -0.53 0.53; W 1.99 -0.53 0.53; W 0.00 1.53 -1.53; W 0.00 -2.09 -1.18; W 0.00 1.18 2.09; W 0.00 -2.04 2.04; W 1.61 -0.41 -2.77; W 1.61 2.77 0.41; W -1.61 2.77 0.41; W -1.61 -0.41 -2.77"}, "path": {"about": "These hops can be repeated without end, with any steps between forms that differ by under 0.35 Å, which are taken to have no barrier and aren't listed. Energies here are r²SCAN's with the quicker settings, which can be 0.1 eV or more off, over form A, which is the lowest. A form with no energy wasn't fully relaxed in DFT, and its shape may be a learned potential's.", "forms": {"A": {"energy, eV": 0.0, "form": "The guest lies 1.77 Å from the nearest site, which is one of W.", "guest's nearest atoms' distances, Å": {"W": [2.16, 2.16, 2.16, 2.16]}}}, "hops": [{"from": "A", "to": "A", "in which": "the guest moves 1.12 Å", "top, eV": 0.11}]}, "run_times": ["a perfect crystal, relaxed in r²SCAN in VASP, 3 runs (1 atoms): 56 to 120 s each on 32 vCPUs (AMD EPYC).", "a perfect crystal, relaxed in PBEsol in VASP, 2 runs (1 atoms): 42 to 55 s each on 32 vCPUs (AMD EPYC).", "a perfect crystal, relaxed in RPBE in VASP, 2 runs (1 atoms): 82 to 168 s each on 32 vCPUs (AMD EPYC, Intel Xeon).", "a perfect crystal, relaxed in r²SCAN+rVV10 in VASP, 2 runs (1 atoms): 68 to 73 s each on 32 vCPUs (AMD EPYC).", "a reference gas, relaxed in r²SCAN in VASP, with its vibrations, 3 runs (2 atoms): 197 to 272 s each on 16 vCPUs (AMD EPYC).", "a reference gas, relaxed in PBEsol in VASP, with its vibrations, 3 runs (2 atoms): 118 to 195 s each on 16 vCPUs (AMD EPYC).", "a reference gas, relaxed in RPBE in VASP, with its vibrations, 3 runs (2 atoms): 90 to 118 s each on 16 vCPUs (AMD EPYC).", "a reference gas, relaxed in r²SCAN+rVV10 in VASP, with its vibrations, 3 runs (2 atoms): 550 to 918 s each on 16 vCPUs (AMD EPYC).", "single points in r²SCAN and r²SCAN+rVV10 in VASP, with Bader charges by critic2, and r²SCAN's levels on the fine mesh, 3 runs (108 to 109 atoms): 3,841 to 10,974 s each on 32 vCPUs (AMD EPYC).", "a PBEsol single point in VASP, on the coarse mesh, 3 runs (108 to 109 atoms): 1,115 to 1,577 s each on 16 vCPUs (Intel Xeon).", "a RPBE single point in VASP, on the coarse mesh, 3 runs (108 to 109 atoms): 1,015 to 1,491 s each on 16 vCPUs (AMD EPYC, Intel Xeon).", "a search for forms and paths with the learned potential PET-OMat-S 1.0, which only proposes structures (109 atoms): 439 s on 8 vCPUs (AMD EPYC).", "a search for forms and paths with the learned potential PET-MAD-S 1.6, which only proposes structures (109 atoms): 624 s on 8 vCPUs (AMD EPYC).", "the choice of the next runs, with any further paths from the learned potential PET-OMat-S 1.0, 3 runs: 2 to 3 s each on 4 vCPUs (AMD EPYC, Intel Xeon).", "a r²SCAN single point in VASP, to screen a proposed structure, 4 runs (109 atoms): 1,326 to 1,852 s each on 16 vCPUs (AMD EPYC, Intel Xeon).", "a r²SCAN relaxation in VASP, with the guest's force constants (109 atoms): 4,699 s on 32 vCPUs (AMD EPYC).", "a r²SCAN search for a saddle in VASP, with the guest's force constants and a descent to its ends (109 atoms): 8,394 s on 32 vCPUs (AMD EPYC).", "PBEsol single points in VASP, with and without spin, 2 runs (109 atoms): 2,833 to 3,048 s each on 16 vCPUs (AMD EPYC, Intel Xeon)."]}